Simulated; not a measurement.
{"material": "P-3m1 Ge₂Sb₂Te₅(0001) on I4₁/amd GdVO₄(100)", "family": "junctions of semiconductors and insulators", "design": {"substrate": "GdVO4", "film": "Ge2Sb2Te5", "fit": 1}, "method": "One abrupt interface between two stoichiometric slabs in vacuum, at 0 K, with the film strained to the substrate. Indices are on the axes of each space group's standard setting. Each crystal was relaxed beforehand in r²SCAN+rVV10 in VASP. The learned potential PET-MAD ranked its faces and endings, and with D3 chose the arrangement, and but for magnetic metals and some other magnets set the film's thinning and inner displacements and each slab's far face, which DFT holds as they are. r²SCAN+rVV10 in our DFT code (PAW, 480 eV, dipole correction) relaxed up to 6 Å on each side of the interface, and the same atoms of each slab alone, for up to three pairs of endings. The values are those of the pair with the highest work of separation less the cost of its two cuts, which is the potential's less what the bare slabs gain in DFT. Band edges are those of the unstrained bulk crystals in HSE06, plus any spin–orbit shift from r²SCAN in VASP, lined up by the atoms' potentials in each slab's middle, and followed to the interface along any field there.", "check_against_measurements": {"summary": "The valence offsets were compared with published measurements on 103 pairs, whatever face was measured, and the conduction offsets on 40, many of them derived from measured gaps. They were 0.91 and 0.93 eV off (root mean square). Half of the valence offsets were within 0.38 eV, but 19 missed by over 1 eV, and the worst by 3.9 eV. Sorted afterwards, those with a face that is said to be made neutral by a partly filled plane, or with a warning of a field, did no better than predicting no change, and those with a gap of over 6 eV were about 1.2 eV off. The work and the dipole are unchecked. About a fifth of the library was added after this comparison: most of its magnets, ordered alloys and semimetals, every crystal of over 24 atoms, and those with Pr, Nd or a noble gas.", "properties": {"valence offset": {"bar": "missed, with a mean error in a change of 0.92 eV, against a bar of 0.35 and 1.76 for predicting no change", "least_change_taken_as_resolved": "0.95 eV"}, "conduction offset": {"bar": "missed, with a mean error in a change of 0.70 eV, against a bar of 0.35 and 1.42 for predicting no change", "least_change_taken_as_resolved": "0.95 eV"}}}, "known_limit": "Where our DFT code holds a lanthanide's 4f shell in the core, it uses pslibrary's PAW files with an added f projector. That projector was set by agreement with VASP, so a repeat in VASP isn't wholly independent.", "warnings": ["Spin–orbit coupling may close or invert Ge₂Sb₂Te₅'s gap, which these edges don't allow for, so they may be out by a few tenths of an eV.", "The 4f electrons of Gd are held in the core, as for a trivalent atom, by pslibrary's PAW files with an added f projector that was set by agreement with VASP.", "Ge₂Sb₂Te₅ is a small ordered cell, which stands for a crystal whose mixed atoms are usually disordered. Its gap and band edges may differ from a random one's by a few tenths of an eV.", "Nothing tests how far the two crystals would react in time, or whether this interface could be grown. Other faces, endings or oxygen contents can give very different values."], "substrate": {"formula": "GdVO4", "space_group": "I4_1/amd", "lattice_lengths_A": [7.159, 7.159, 6.317], "face": "(100)", "cells_in_the_ending": 1, "outer_planes_before_relaxing": "O₂, Gd₂V₂O₄ at 1.3 Å, O₂ at 2.6 Å", "on_the_relaxed_bare_face": "each element's outermost atom lies at a depth of 0.0 Å for O, 1.2 Å for V and 1.3 Å for Gd", "hse06_gap_eV": 4.46, "r2scan_rvv10_gap_without_spin_orbit_coupling_eV": 3.31, "spin_orbit_coupling_included": true, "bare_ionisation_energy_eV": 8.59, "bare_electron_affinity_eV": 4.13}, "film": {"formula": "Ge2Sb2Te5", "space_group": "P-3m1", "lattice_lengths_A": [4.243, 4.243, 17.33], "face": "(0001)", "cells_in_the_ending": 1, "outer_planes_before_relaxing": "Te, Sb at 1.7 Å", "on_the_relaxed_bare_face": "each element's outermost atom lies at a depth of 0.0 Å for Te, 1.7 Å for Sb and 5.5 Å for Ge", "note": "The lattice lengths are the unstrained crystal's, and the bare levels the strained film's.", "hse06_gap_eV": 0.33, "r2scan_rvv10_gap_without_spin_orbit_coupling_eV": 0.37, "spin_orbit_coupling_included": true, "bare_ionisation_energy_eV": 4.59, "bare_electron_affinity_eV": 4.25}, "fit": "6 cells of Ge₂Sb₂Te₅(0001) on 2 of GdVO₄(100), with [1-100] along [010], in 90.4 Å² and 252 atoms; the film is strained by −0.8% and −2.6% in the plane and +1.8% along its normal", "values": {"valence_offset_eV": 3.82, "conduction_offset_eV": -0.31, "work_of_separation_J_per_m2": 0.33, "shortest_distance_across_A": 3.1, "interface_dipole_eV": -0.18, "alignment": "straddling (type I), with the lower conduction edge in Ge₂Sb₂Te₅ and the higher valence edge in Ge₂Sb₂Te₅"}, "standard_errors": {}, "definitions": {"valence_offset_eV": "The film's valence edge less the substrate's.", "conduction_offset_eV": "The film's conduction edge less the substrate's.", "work_of_separation_J_per_m2": "The energy to part the interface into two relaxed slabs, with the film still strained.", "shortest_distance_across_A": "The shortest distance between an atom of the substrate and one of the film.", "interface_dipole_eV": "How far joining raises the film's levels against the substrate's, from where a common vacuum level puts them."}, "search": ["the learned potential PET-MAD, with D3's dispersion, relaxed 32 placings, and has a work of separation of 0.36 J/m² for this one", "GdVO₄ ends, before relaxing and in one cell of its face, in O₂, Gd₂V₂O₄ at 1.3 Å, O₂ at 2.6 Å", "Ge₂Sb₂Te₅ ends, before relaxing and in one cell of its face, in Te, Sb at 1.7 Å", "the potential has no spin, and was given Y in place of Gd"], "other_endings": [], "bonding": "shortest distance across 3.10 Å (Te–O, the film's atom first); contacts within 1.17 times their covalent radii and 0.7 Å of both atoms' shortest: none", "structure": {"cell_A": [[0.0, 7.159, 0.0], [-12.633, 0.0, 0.0], [0.0, 0.0, 69.12]], "symbols": "O O Gd Gd V V O O O O O O O O Gd Gd V V O O O O O O O O Gd Gd V V O O O O O O O O Gd Gd V V O O O O O O O O Gd Gd V V O O O O O O O O Gd Gd V V O O O O O O O O Gd Gd V V O O O O O O O O Gd Gd V V O O O O O O O O Gd Gd V V O O O O O O O O Gd Gd V V O O O O O O O O Gd Gd V V O O O O O O O O Gd Gd V V O O O O O O Te Sb Te Ge Te Ge Te Sb Te Te Sb Te Ge Te Ge Te Sb Te Te Sb Te Ge Te Ge Te Sb Te Te Sb Te Ge Te Ge Te Sb Te Te Sb Te Ge Te Ge Te Sb Te Te Sb Te Ge Te Ge Te Sb Te Te Sb Te Ge Te Ge Te Sb Te Te Sb Te Ge Te Ge Te Sb Te Te Sb Te Ge Te Ge Te Sb Te Te Sb Te Ge Te Ge Te Sb Te Te Sb Te Ge Te Ge Te Sb Te Te Sb Te Ge Te Ge Te Sb Te", "substrate_atoms": 144, "positions_from_the_learned_potential_A": [[-1.16, 3.58, 7.16], [-0.42, 0.0, 7.16], [-4.79, 7.16, 8.48], [-3.11, 3.58, 8.48], [-6.31, 3.58, 8.34], [-1.58, 7.16, 8.35], [-5.17, 2.27, 8.29], [-2.72, 1.3, 8.29], [-5.17, 4.88, 8.29], [-2.71, 5.85, 8.29], [-0.5, 7.15, 9.72], [-1.07, 3.58, 9.72], [-4.26, 7.15, 10.64], [-3.63, 3.58, 10.64], [-1.57, 3.58, 11.93], [-6.32, 7.16, 11.94], [-3.15, 7.16, 11.95], [-4.74, 3.58, 11.95], [-2.06, 5.84, 11.96], [-5.83, 4.89, 11.96], [-2.06, 1.31, 11.96], [-5.83, 2.26, 11.96], [-3.65, 3.58, 13.25], [-4.25, 7.16, 13.25], [-1.09, 3.58, 14.19], [-0.49, 0.0, 14.19], [-4.74, 0.0, 15.51], [-3.16, 3.58, 15.51], [-6.32, 3.58, 15.51], [-1.58, 0.0, 15.51], [-5.22, 2.26, 15.51], [-2.67, 1.32, 15.51], [-5.22, 4.9, 15.51], [-2.67, 5.84, 15.51], [-0.49, 0.0, 16.83], [-1.09, 3.58, 16.83], [-4.25, 0.0, 17.77], [-3.65, 3.58, 17.77], [-1.58, 3.58, 19.09], [-6.32, 0.0, 19.09], [-3.16, 0.0, 19.09], [-4.74, 3.58, 19.09], [-2.07, 5.84, 19.09], [-5.83, 4.9, 19.09], [-2.07, 1.32, 19.09], [-5.83, 2.26, 19.09], [-3.65, 3.58, 20.41], [-4.25, 7.16, 20.41], [-1.09, 3.58, 21.35], [-0.49, 0.0, 21.35], [-4.73, 0.0, 22.63], [-3.17, 3.58, 22.63], [-6.31, 3.58, 22.65], [-1.59, 7.16, 22.65], [-5.22, 2.27, 22.66], [-2.68, 1.31, 22.66], [-5.23, 4.9, 22.64], [-2.67, 5.84, 22.64], [-0.47, 7.14, 23.96], [-1.12, 3.57, 23.96], [-4.23, 7.1, 24.89], [-3.67, 3.64, 24.88], [-1.63, 3.58, 26.1], [-6.27, 0.0, 26.1], [-3.16, 0.01, 26.24], [-4.74, 3.58, 26.24], [-2.03, 5.85, 26.39], [-5.87, 4.89, 26.39], [-2.02, 1.31, 26.22], [-5.88, 2.28, 26.22], [-3.59, 3.5, 27.45], [-4.31, 0.1, 27.45], [-7.47, 3.58, 7.16], [-6.73, 0.0, 7.16], [-11.1, 7.16, 8.48], [-9.42, 3.58, 8.48], [-12.63, 3.58, 8.34], [-7.89, 7.16, 8.35], [-11.49, 2.27, 8.29], [-9.03, 1.3, 8.29], [-11.49, 4.88, 8.29], [-9.03, 5.85, 8.29], [-6.82, 7.15, 9.72], [-7.39, 3.58, 9.72], [-10.58, 7.15, 10.64], [-9.94, 3.58, 10.64], [-7.89, 3.58, 11.93], [-0.0, 7.16, 11.94], [-9.47, 7.16, 11.95], [-11.06, 3.58, 11.95], [-8.38, 5.84, 11.96], [-12.15, 4.89, 11.96], [-8.38, 1.31, 11.96], [-12.14, 2.26, 11.96], [-9.96, 3.58, 13.25], [-10.57, 7.16, 13.25], [-7.41, 3.58, 14.19], [-6.8, 0.0, 14.19], [-11.05, 0.0, 15.51], [-9.48, 3.58, 15.51], [0.0, 3.58, 15.51], [-7.9, 0.0, 15.51], [-11.54, 2.26, 15.51], [-8.99, 1.32, 15.51], [-11.54, 4.9, 15.51], [-8.99, 5.84, 15.51], [-6.8, 0.0, 16.83], [-7.41, 3.58, 16.83], [-10.57, 0.0, 17.77], [-9.96, 3.58, 17.77], [-7.9, 3.58, 19.09], [0.0, 0.0, 19.09], [-9.48, 0.0, 19.09], [-11.05, 3.58, 19.09], [-8.38, 5.84, 19.09], [-12.15, 4.9, 19.09], [-8.38, 1.32, 19.09], [-12.15, 2.26, 19.09], [-9.96, 3.58, 20.41], [-10.57, 7.16, 20.41], [-7.41, 3.58, 21.35], [-6.8, 0.0, 21.35], [-11.05, 0.0, 22.63], [-9.48, 3.58, 22.63], [-12.63, 3.58, 22.65], [-7.9, 0.0, 22.65], [-11.54, 2.27, 22.65], [-8.99, 1.32, 22.64], [-11.54, 4.89, 22.65], [-8.99, 5.85, 22.66], [-6.78, 0.02, 23.96], [-7.44, 3.6, 23.96], [-10.54, 0.06, 24.89], [-9.99, 3.53, 24.89], [-7.95, 3.58, 26.1], [-12.59, 0.0, 26.1], [-9.47, 7.16, 26.24], [-11.06, 3.59, 26.24], [-8.34, 5.86, 26.23], [-12.2, 4.89, 26.23], [-8.35, 1.32, 26.38], [-12.18, 2.27, 26.39], [-9.91, 3.67, 27.45], [-10.63, 7.08, 27.45], [-6.11, 4.07, 61.96], [-4.01, 2.9, 60.22], [-4.01, 5.29, 58.17], [-6.12, 4.12, 56.49], [-4.01, 2.93, 54.74], [-4.01, 5.31, 52.99], [-6.12, 4.13, 51.31], [-4.01, 2.94, 49.24], [-4.01, 5.34, 47.51], [-6.12, 4.1, 44.33], [-4.01, 2.92, 42.59], [-4.01, 5.31, 40.53], [-6.12, 4.12, 38.84], [-4.01, 2.93, 37.09], [-4.01, 5.31, 35.34], [-6.11, 4.15, 33.68], [-4.01, 2.99, 31.58], [-4.02, 5.36, 29.91], [-10.33, 4.07, 61.96], [-8.22, 2.9, 60.22], [-8.22, 5.29, 58.17], [-10.33, 4.12, 56.49], [-8.22, 2.93, 54.74], [-8.22, 5.31, 52.99], [-10.33, 4.13, 51.31], [-8.22, 2.94, 49.24], [-8.22, 5.34, 47.51], [-10.33, 4.1, 44.33], [-8.22, 2.92, 42.59], [-8.22, 5.31, 40.53], [-10.33, 4.12, 38.84], [-8.22, 2.93, 37.09], [-8.22, 5.31, 35.34], [-10.33, 4.13, 33.71], [-8.23, 2.97, 31.6], [-8.19, 5.38, 29.87], [-8.22, 0.49, 61.96], [-6.11, 6.48, 60.22], [-6.12, 1.72, 58.17], [-8.22, 0.54, 56.49], [-6.12, 6.51, 54.74], [-6.12, 1.73, 52.99], [-8.22, 0.55, 51.31], [-6.12, 6.52, 49.24], [-6.12, 1.76, 47.51], [-8.22, 0.52, 44.33], [-6.12, 6.5, 42.59], [-6.12, 1.73, 40.53], [-8.22, 0.54, 38.84], [-6.12, 6.51, 37.09], [-6.12, 1.73, 35.34], [-8.24, 0.57, 33.68], [-6.11, 6.54, 31.61], [-6.15, 1.8, 29.86], [-1.9, 4.07, 61.96], [-12.43, 2.9, 60.22], [-12.43, 5.29, 58.17], [-1.91, 4.12, 56.49], [-12.44, 2.93, 54.74], [-12.44, 5.31, 52.99], [-1.91, 4.13, 51.31], [-12.43, 2.94, 49.24], [-12.44, 5.34, 47.51], [-1.91, 4.1, 44.33], [-12.43, 2.92, 42.59], [-12.44, 5.31, 40.53], [-1.91, 4.12, 38.84], [-12.44, 2.93, 37.09], [-12.44, 5.31, 35.34], [-1.92, 4.15, 33.66], [-12.43, 2.97, 31.62], [-12.45, 5.39, 29.87], [-12.43, 0.49, 61.96], [-10.32, 6.48, 60.22], [-10.33, 1.72, 58.17], [-12.43, 0.54, 56.49], [-10.33, 6.51, 54.74], [-10.33, 1.73, 52.99], [-12.44, 0.55, 51.31], [-10.33, 6.52, 49.24], [-10.33, 1.76, 47.51], [-12.44, 0.52, 44.33], [-10.33, 6.5, 42.59], [-10.33, 1.73, 40.53], [-12.43, 0.54, 38.84], [-10.33, 6.51, 37.09], [-10.33, 1.73, 35.34], [-12.42, 0.57, 33.66], [-10.33, 6.57, 31.58], [-10.32, 1.79, 29.91], [-4.01, 0.49, 61.96], [-1.9, 6.48, 60.22], [-1.91, 1.72, 58.17], [-4.01, 0.54, 56.49], [-1.91, 6.51, 54.74], [-1.91, 1.73, 52.99], [-4.01, 0.55, 51.31], [-1.91, 6.52, 49.24], [-1.91, 1.76, 47.51], [-4.01, 0.52, 44.33], [-1.91, 6.5, 42.59], [-1.91, 1.73, 40.53], [-4.01, 0.54, 38.84], [-1.91, 6.51, 37.09], [-1.91, 1.73, 35.34], [-4.01, 0.55, 33.71], [-1.91, 6.55, 31.61], [-1.89, 1.8, 29.87]], "relaxed_positions_A": [[-1.16, 3.58, 7.16], [-0.42, 0.0, 7.16], [-4.79, 7.16, 8.48], [-3.11, 3.58, 8.48], [-6.31, 3.58, 8.34], [-1.58, 7.16, 8.35], [-5.17, 2.27, 8.29], [-2.72, 1.3, 8.29], [-5.17, 4.88, 8.29], [-2.71, 5.85, 8.29], [-0.5, 7.15, 9.72], [-1.07, 3.58, 9.72], [-4.26, 7.15, 10.64], [-3.63, 3.58, 10.64], [-1.57, 3.58, 11.93], [-6.32, 7.16, 11.94], [-3.15, 7.16, 11.95], [-4.74, 3.58, 11.95], [-2.06, 5.84, 11.96], [-5.83, 4.89, 11.96], [-2.06, 1.31, 11.96], [-5.83, 2.26, 11.96], [-3.65, 3.58, 13.25], [-4.25, 7.16, 13.25], [-1.09, 3.58, 14.19], [-0.49, 0.0, 14.19], [-4.74, 0.0, 15.51], [-3.16, 3.58, 15.51], [-6.32, 3.58, 15.51], [-1.58, 0.0, 15.51], [-5.22, 2.26, 15.51], [-2.67, 1.32, 15.51], [-5.22, 4.9, 15.51], [-2.67, 5.84, 15.51], [-0.49, 0.0, 16.83], [-1.09, 3.58, 16.83], [-4.25, 0.0, 17.77], [-3.65, 3.58, 17.77], [-1.58, 3.58, 19.09], [-6.32, 0.0, 19.09], [-3.16, 0.0, 19.09], [-4.74, 3.58, 19.09], [-2.07, 5.84, 19.09], [-5.83, 4.9, 19.09], [-2.07, 1.32, 19.09], [-5.83, 2.26, 19.09], [-3.65, 3.58, 20.41], [-4.25, 7.16, 20.41], [-1.09, 3.58, 21.35], [-0.49, 0.0, 21.35], [-4.73, 0.0, 22.68], [-3.17, 3.58, 22.68], [-6.32, 3.58, 22.67], [-1.57, 7.15, 22.66], [-5.23, 2.27, 22.67], [-2.66, 1.31, 22.67], [-5.24, 4.9, 22.65], [-2.66, 5.84, 22.65], [-0.48, 7.14, 23.98], [-1.1, 3.56, 23.98], [-4.24, 7.08, 24.92], [-3.66, 3.66, 24.92], [-1.61, 3.58, 26.2], [-6.29, 0.0, 26.2], [-3.17, 0.01, 26.28], [-4.73, 3.58, 26.27], [-2.04, 5.86, 26.44], [-5.86, 4.88, 26.44], [-2.03, 1.31, 26.22], [-5.87, 2.28, 26.21], [-3.61, 3.48, 27.49], [-4.29, 0.11, 27.49], [-7.47, 3.58, 7.16], [-6.73, 0.0, 7.16], [-11.1, 7.16, 8.48], [-9.42, 3.58, 8.48], [-12.63, 3.58, 8.34], [-7.89, 7.16, 8.35], [-11.49, 2.27, 8.29], [-9.03, 1.3, 8.29], [-11.49, 4.88, 8.29], [-9.03, 5.85, 8.29], [-6.82, 7.15, 9.72], [-7.39, 3.58, 9.72], [-10.58, 7.15, 10.64], [-9.94, 3.58, 10.64], [-7.89, 3.58, 11.93], [-0.0, 7.16, 11.94], [-9.47, 7.16, 11.95], [-11.06, 3.58, 11.95], [-8.38, 5.84, 11.96], [-12.15, 4.89, 11.96], [-8.38, 1.31, 11.96], [-12.14, 2.26, 11.96], [-9.96, 3.58, 13.25], [-10.57, 7.16, 13.25], [-7.41, 3.58, 14.19], [-6.8, 0.0, 14.19], [-11.05, 0.0, 15.51], [-9.48, 3.58, 15.51], [0.0, 3.58, 15.51], [-7.9, 0.0, 15.51], [-11.54, 2.26, 15.51], [-8.99, 1.32, 15.51], [-11.54, 4.9, 15.51], [-8.99, 5.84, 15.51], [-6.8, 0.0, 16.83], [-7.41, 3.58, 16.83], [-10.57, 0.0, 17.77], [-9.96, 3.58, 17.77], [-7.9, 3.58, 19.09], [0.0, 0.0, 19.09], [-9.48, 0.0, 19.09], [-11.05, 3.58, 19.09], [-8.38, 5.84, 19.09], [-12.15, 4.9, 19.09], [-8.38, 1.32, 19.09], [-12.15, 2.26, 19.09], [-9.96, 3.58, 20.41], [-10.57, 7.16, 20.41], [-7.41, 3.58, 21.35], [-6.8, 0.0, 21.35], [-11.05, -0.0, 22.68], [-9.48, 3.58, 22.68], [-12.64, 3.58, 22.67], [-7.89, 0.0, 22.66], [-11.55, 2.26, 22.65], [-8.98, 1.32, 22.65], [-11.55, 4.89, 22.67], [-8.98, 5.85, 22.67], [-6.79, 0.02, 23.98], [-7.42, 3.6, 23.98], [-10.56, 0.08, 24.92], [-9.98, 3.5, 24.92], [-7.92, 3.58, 26.2], [-12.61, 0.0, 26.2], [-9.48, 7.15, 26.27], [-11.05, 3.59, 26.28], [-8.35, 5.85, 26.21], [-12.18, 4.89, 26.22], [-8.35, 1.3, 26.44], [-12.18, 2.28, 26.44], [-9.92, 3.69, 27.49], [-10.61, 7.05, 27.49], [-6.11, 4.06, 61.98], [-4.0, 2.88, 60.25], [-4.01, 5.28, 58.2], [-6.11, 4.1, 56.51], [-4.01, 2.92, 54.77], [-4.01, 5.3, 53.02], [-6.12, 4.12, 51.33], [-4.01, 2.92, 49.27], [-4.01, 5.32, 47.53], [-6.11, 4.09, 44.35], [-4.01, 2.9, 42.62], [-4.01, 5.29, 40.55], [-6.11, 4.1, 38.86], [-4.01, 2.92, 37.12], [-4.01, 5.3, 35.37], [-6.1, 4.14, 33.66], [-4.0, 2.99, 31.61], [-4.02, 5.38, 29.93], [-10.32, 4.06, 61.98], [-8.21, 2.88, 60.25], [-8.22, 5.28, 58.2], [-10.33, 4.1, 56.51], [-8.22, 2.92, 54.77], [-8.22, 5.3, 53.02], [-10.33, 4.12, 51.33], [-8.22, 2.92, 49.27], [-8.22, 5.32, 47.53], [-10.33, 4.09, 44.35], [-8.22, 2.9, 42.62], [-8.22, 5.29, 40.55], [-10.33, 4.1, 38.86], [-8.22, 2.92, 37.12], [-8.22, 5.3, 35.37], [-10.33, 4.13, 33.7], [-8.22, 2.96, 31.62], [-8.17, 5.39, 29.87], [-8.22, 0.48, 61.98], [-6.11, 6.46, 60.25], [-6.11, 1.7, 58.2], [-8.22, 0.52, 56.51], [-6.12, 6.5, 54.77], [-6.11, 1.72, 53.02], [-8.22, 0.54, 51.33], [-6.11, 6.5, 49.27], [-6.12, 1.74, 47.53], [-8.22, 0.51, 44.35], [-6.11, 6.48, 42.62], [-6.11, 1.71, 40.55], [-8.22, 0.52, 38.86], [-6.12, 6.5, 37.12], [-6.11, 1.72, 35.37], [-8.24, 0.56, 33.66], [-6.11, 6.54, 31.63], [-6.16, 1.81, 29.86], [-1.9, 4.06, 61.98], [-12.42, 2.88, 60.25], [-12.43, 5.28, 58.2], [-1.9, 4.1, 56.51], [-12.43, 2.92, 54.77], [-12.43, 5.3, 53.02], [-1.9, 4.12, 51.33], [-12.43, 2.92, 49.27], [-12.43, 5.32, 47.53], [-1.9, 4.09, 44.35], [-12.43, 2.9, 42.62], [-12.43, 5.29, 40.55], [-1.9, 4.1, 38.86], [-12.43, 2.92, 37.12], [-12.43, 5.3, 35.37], [-1.92, 4.14, 33.65], [-12.43, 2.96, 31.64], [-12.47, 5.39, 29.86], [-12.43, 0.48, 61.98], [-10.32, 6.46, 60.25], [-10.32, 1.7, 58.2], [-12.43, 0.52, 56.51], [-10.33, 6.5, 54.77], [-10.33, 1.72, 53.02], [-12.43, 0.54, 51.33], [-10.33, 6.5, 49.27], [-10.33, 1.74, 47.53], [-12.43, 0.51, 44.35], [-10.32, 6.48, 42.62], [-10.33, 1.71, 40.55], [-12.43, 0.52, 38.86], [-10.33, 6.5, 37.12], [-10.33, 1.72, 35.37], [-12.42, 0.56, 33.65], [-10.33, 6.57, 31.61], [-10.32, 1.8, 29.93], [-4.0, 0.48, 61.98], [-1.9, 6.46, 60.25], [-1.9, 1.7, 58.2], [-4.01, 0.52, 56.51], [-1.9, 6.5, 54.77], [-1.9, 1.72, 53.02], [-4.01, 0.54, 51.33], [-1.9, 6.5, 49.27], [-1.9, 1.74, 47.53], [-4.01, 0.51, 44.35], [-1.9, 6.48, 42.62], [-1.9, 1.71, 40.55], [-4.01, 0.52, 38.86], [-1.9, 6.5, 37.12], [-1.9, 1.72, 35.37], [-4.01, 0.55, 33.7], [-1.91, 6.54, 31.63], [-1.86, 1.8, 29.87]], "largest_force_eV_per_A": 0.036}, "run_times": ["structure search with the learned potential PET-MAD and D3 (252 atoms): 519 s on 16 vCPUs (AMD EPYC).", "r²SCAN+rVV10 potentials and edges of a bulk crystal in our DFT code (12 atoms): 6 s on 16 vCPUs (AMD EPYC).", "HSE06 band edges of a bulk crystal in our DFT code (12 atoms): 31 s on 16 vCPUs (AMD EPYC).", "r²SCAN+rVV10 potentials and edges of a bulk crystal in our DFT code (9 atoms): 9 s on 16 vCPUs (AMD EPYC).", "HSE06 band edges of a bulk crystal in our DFT code (9 atoms): 17 s on 16 vCPUs (AMD EPYC).", "r²SCAN+rVV10 relaxation of a slab in our DFT code, 2 runs (252 atoms): 2,668 to 4,247 s each on 60 vCPUs (AMD EPYC).", "r²SCAN+rVV10 single point of a slab in our DFT code (252 atoms): 2,779 s on 60 vCPUs (AMD EPYC).", "r²SCAN+rVV10 relaxation of a slab in our DFT code (144 atoms): 636 s on 16 vCPUs (Intel Xeon).", "r²SCAN+rVV10 single point of a slab in our DFT code (144 atoms): 578 s on 16 vCPUs (Intel Xeon).", "r²SCAN+rVV10 relaxation of a slab in our DFT code (108 atoms): 172 s on 16 vCPUs (Intel Xeon).", "r²SCAN+rVV10 single point of a slab in our DFT code (108 atoms): 260 s on 16 vCPUs (Intel Xeon)."]}